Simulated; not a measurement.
{"material": "P4₁2₁2 SiO₂(101) on P6₃/mmc WSe₂(0001)", "family": "junctions of semiconductors and insulators", "design": {"substrate": "WSe2", "film": "SiO2 P4_12_12", "fit": 1}, "method": "One abrupt interface between two stoichiometric slabs in vacuum, at 0 K, with the film strained to the substrate. Indices are on the axes of each space group's standard setting. Each crystal was relaxed beforehand in r²SCAN+rVV10 in VASP. The learned potential PET-MAD ranked its faces and endings, and with D3 chose the arrangement, and but for magnetic metals and some other magnets set the film's thinning and inner displacements and each slab's far face, which DFT holds as they are. r²SCAN+rVV10 in our DFT code (PAW, 480 eV, dipole correction) relaxed up to 6 Å on each side of the interface, and the same atoms of each slab alone, for up to three pairs of endings. The values are those of the pair with the highest work of separation less the cost of its two cuts, which is the potential's less what the bare slabs gain in DFT. Band edges are those of the unstrained bulk crystals in HSE06, plus any spin–orbit shift from r²SCAN in VASP, lined up by the atoms' potentials in each slab's middle, and followed to the interface along any field there.", "check_against_measurements": {"summary": "The valence offsets were compared with published measurements on 103 pairs, whatever face was measured, and the conduction offsets on 40, many of them derived from measured gaps. They were 0.91 and 0.93 eV off (root mean square). Half of the valence offsets were within 0.38 eV, but 19 missed by over 1 eV, and the worst by 3.9 eV. Sorted afterwards, those with a face that is said to be made neutral by a partly filled plane, or with a warning of a field, did no better than predicting no change, and those with a gap of over 6 eV were about 1.2 eV off. The work and the dipole are unchecked. About a fifth of the library was added after this comparison: most of its magnets, ordered alloys and semimetals, every crystal of over 24 atoms, and those with Pr, Nd or a noble gas.", "properties": {"valence offset": {"bar": "missed, with a mean error in a change of 0.92 eV, against a bar of 0.35 and 1.76 for predicting no change", "least_change_taken_as_resolved": "0.95 eV"}, "conduction offset": {"bar": "missed, with a mean error in a change of 0.70 eV, against a bar of 0.35 and 1.42 for predicting no change", "least_change_taken_as_resolved": "0.95 eV"}}}, "warnings": ["Nothing tests how far the two crystals would react in time, or whether this interface could be grown. Other faces, endings or oxygen contents can give very different values."], "caution": "Some of these results are doubtful; see the notes after them.", "substrate": {"formula": "WSe2", "space_group": "P6_3/mmc", "lattice_lengths_A": [3.299, 3.299, 13.083], "face": "(0001)", "cells_in_the_ending": 1, "outer_planes_before_relaxing": "Se, W at 1.7 Å", "on_the_relaxed_bare_face": "each element's outermost atom lies at a depth of 0.0 Å for Se and 1.7 Å for W", "hse06_gap_eV": 1.42, "r2scan_rvv10_gap_without_spin_orbit_coupling_eV": 1.12, "spin_orbit_coupling_included": true, "bare_ionisation_energy_eV": 5.12, "bare_electron_affinity_eV": 3.7}, "film": {"formula": "SiO2", "space_group": "P4_12_12", "lattice_lengths_A": [4.954, 4.954, 6.855], "face": "(101)", "cells_in_the_ending": 1, "outer_planes_before_relaxing": "O, SiO at 1.5 Å, SiO₂ at 2.0 Å, SiO₂ at 2.5 Å", "on_the_relaxed_bare_face": "each element's outermost atom lies at a depth of 0.0 Å for O and 1.1 Å for Si", "note": "The lattice lengths are the unstrained crystal's, and the bare levels the strained film's.", "hse06_gap_eV": 7.56, "r2scan_rvv10_gap_without_spin_orbit_coupling_eV": 6.27, "spin_orbit_coupling_included": false, "bare_ionisation_energy_eV": 11.58, "bare_electron_affinity_eV": 4.02}, "fit": "2 cells of SiO₂(101) on 9 of WSe₂(0001), with [11-1] along [11-20], in 84.8 Å² and 228 atoms; the film is strained by +1.4% and −0.1% in the plane and +0.2% along its normal", "values": {"valence_offset_eV": -4.41, "conduction_offset_eV": 1.73, "work_of_separation_J_per_m2": 0.34, "shortest_distance_across_A": 2.66, "interface_dipole_eV": 2.05, "alignment": "straddling (type I), with the lower conduction edge in WSe₂ and the higher valence edge in WSe₂"}, "standard_errors": {"valence_offset_eV": 0.08, "conduction_offset_eV": 0.08, "interface_dipole_eV": 0.08}, "definitions": {"valence_offset_eV": "The film's valence edge less the substrate's.", "conduction_offset_eV": "The film's conduction edge less the substrate's.", "work_of_separation_J_per_m2": "The energy to part the interface into two relaxed slabs, with the film still strained.", "shortest_distance_across_A": "The shortest distance between an atom of the substrate and one of the film.", "interface_dipole_eV": "How far joining raises the film's levels against the substrate's, from where a common vacuum level puts them.", "standard_errors": "Rough allowances for tied endings, a field in a slab, charge in r²SCAN's bands or a semimetal's gap on the k-mesh. They aren't statistical, and leave out the method's own error."}, "search": ["the learned potential PET-MAD, with D3's dispersion, relaxed 32 placings, and has a work of separation of 0.41 J/m² for this one", "WSe₂ ends, before relaxing and in one cell of its face, in Se, W at 1.7 Å", "SiO₂ ends, before relaxing and in one cell of its face, in O, SiO at 1.5 Å, SiO₂ at 2.0 Å, SiO₂ at 2.5 Å", "SiO₂ is chiral, and the search may have laid it in either hand"], "other_endings": [], "bonding": "shortest distance across 2.66 Å (O–Se, the film's atom first); contacts within 1.17 times their covalent radii and 0.7 Å of both atoms' shortest: none", "structure": {"cell_A": [[9.898, 0.0, 0.0], [-4.949, 8.572, 0.0], [0.0, 0.0, 60.48]], "symbols": "Se W Se Se W Se Se W Se Se W Se Se W Se Se W Se Se W Se Se W Se Se W Se Se W Se Se W Se Se W Se Se W Se Se W Se Se W Se Se W Se Se W Se Se W Se Se W Se Se W Se Se W Se Se W Se Se W Se Se W Se Se W Se Se W Se Se W Se Se W Se Se W Se Se W Se Se W Se Se W Se Se W Se Se W Se Se W Se Se W Se O Si O O Si O O Si O O Si O O Si O O Si O O Si O O Si O O Si O O Si O O Si O O Si O O Si O O Si O O Si O O Si O O Si O O Si O O Si O O Si O O Si O O Si O O Si O O Si O O Si O O Si O O Si O O Si O O Si O O Si O O Si O O Si O O Si O O Si O O Si O O Si O O Si O O Si O O Si O O Si O", "substrate_atoms": 108, "positions_from_the_learned_potential_A": [[1.66, 0.95, 7.58], [0.0, 1.9, 9.24], [1.65, 0.95, 10.9], [-0.0, 1.9, 14.22], [1.65, 0.95, 15.88], [-0.0, 1.9, 17.55], [1.65, 0.95, 20.76], [-0.0, 1.9, 22.43], [1.65, 0.95, 24.09], [-1.63, 2.86, 27.28], [0.01, 1.9, 28.96], [8.23, 2.85, 30.58], [0.01, 3.8, 7.58], [-1.65, 4.76, 9.24], [0.0, 3.8, 10.9], [-1.65, 4.76, 14.22], [-0.0, 3.81, 15.88], [-1.65, 4.76, 17.55], [-0.0, 3.81, 20.76], [-1.65, 4.76, 22.43], [-0.0, 3.81, 24.09], [-3.29, 5.72, 27.3], [-1.65, 4.76, 28.95], [6.6, 5.71, 30.62], [-1.64, 6.66, 7.58], [-3.3, 7.61, 9.24], [-1.65, 6.66, 10.9], [-3.3, 7.62, 14.22], [-1.65, 6.67, 15.88], [-3.3, 7.62, 17.55], [-1.65, 6.67, 20.76], [-3.3, 7.62, 22.43], [-1.65, 6.67, 24.09], [-4.94, 8.57, 27.31], [-3.3, 7.62, 28.97], [9.89, 0.0, 30.64], [4.96, 0.95, 7.58], [3.3, 1.9, 9.24], [4.95, 0.95, 10.9], [3.3, 1.9, 14.22], [4.95, 0.95, 15.88], [3.3, 1.9, 17.55], [4.95, 0.95, 20.76], [3.3, 1.9, 22.43], [4.95, 0.95, 24.09], [1.65, 2.86, 27.3], [3.3, 1.91, 28.95], [1.66, 2.85, 30.62], [3.31, 3.8, 7.58], [1.65, 4.76, 9.24], [3.3, 3.8, 10.9], [1.65, 4.76, 14.22], [3.3, 3.81, 15.88], [1.65, 4.76, 17.55], [3.3, 3.81, 20.76], [1.65, 4.76, 22.43], [3.3, 3.81, 24.09], [0.01, 5.71, 27.31], [1.67, 4.75, 28.97], [0.01, 5.7, 30.62], [1.66, 6.66, 7.58], [0.0, 7.61, 9.24], [1.65, 6.66, 10.9], [-0.0, 7.62, 14.22], [1.65, 6.67, 15.88], [-0.0, 7.62, 17.55], [1.65, 6.67, 20.76], [-0.0, 7.62, 22.43], [1.65, 6.67, 24.09], [-1.65, 8.56, 27.3], [0.0, 7.62, 28.96], [3.3, 0.0, 30.63], [8.25, 0.95, 7.58], [6.6, 1.9, 9.24], [8.25, 0.95, 10.9], [6.6, 1.9, 14.22], [8.25, 0.95, 15.88], [6.6, 1.9, 17.55], [8.25, 0.95, 20.76], [6.6, 1.9, 22.43], [8.25, 0.95, 24.09], [4.94, 2.86, 27.27], [6.58, 1.91, 28.91], [4.95, 2.86, 30.61], [6.61, 3.8, 7.58], [4.95, 4.76, 9.24], [6.6, 3.8, 10.9], [4.95, 4.76, 14.22], [6.6, 3.81, 15.88], [4.95, 4.76, 17.55], [6.6, 3.81, 20.76], [4.95, 4.76, 22.43], [6.6, 3.81, 24.09], [3.3, 5.71, 27.3], [4.96, 4.76, 28.94], [3.32, 5.7, 30.61], [4.96, 6.66, 7.58], [3.3, 7.61, 9.24], [4.95, 6.66, 10.9], [3.3, 7.62, 14.22], [4.95, 6.67, 15.88], [3.3, 7.62, 17.55], [4.95, 6.67, 20.76], [3.3, 7.62, 22.43], [4.95, 6.67, 24.09], [1.66, 8.56, 27.29], [3.31, 7.61, 28.97], [6.6, 0.02, 30.59], [5.42, 2.34, 52.9], [5.94, 1.66, 51.63], [7.51, 1.02, 51.62], [-2.32, 4.62, 51.08], [4.02, 6.29, 50.72], [1.94, 3.51, 50.81], [2.48, 6.02, 50.79], [1.21, 4.99, 50.58], [5.94, 2.67, 50.28], [5.04, 5.16, 50.45], [6.39, 4.18, 50.13], [8.18, 0.78, 49.04], [6.74, 4.48, 48.6], [1.06, 4.66, 47.5], [2.59, 4.15, 47.48], [2.53, 7.75, 47.09], [6.54, 4.98, 47.09], [4.4, 2.27, 46.98], [5.01, 4.77, 46.62], [3.81, 3.7, 46.51], [8.21, 1.61, 46.51], [-2.35, 4.15, 46.13], [-1.15, 3.07, 46.09], [3.26, 3.64, 45.0], [-0.58, 3.0, 44.58], [3.6, 3.19, 43.49], [5.14, 2.69, 43.44], [5.08, 6.28, 43.07], [-0.81, 3.51, 43.07], [6.95, 0.8, 42.96], [7.56, 3.3, 42.6], [6.36, 2.23, 42.49], [3.33, 4.43, 42.49], [2.67, 6.96, 42.11], [3.88, 5.89, 42.07], [5.81, 2.17, 40.98], [4.44, 5.81, 40.56], [6.15, 1.72, 39.47], [7.68, 1.22, 39.42], [-2.27, 4.81, 39.05], [4.21, 6.32, 39.05], [2.07, 3.61, 38.94], [2.68, 6.12, 38.57], [1.48, 5.04, 38.47], [5.88, 2.96, 38.47], [5.21, 5.5, 38.07], [6.41, 4.42, 38.06], [0.99, 4.97, 36.95], [6.89, 4.36, 36.5], [0.83, 4.48, 35.45], [2.34, 3.86, 35.0], [2.17, 7.64, 35.29], [6.6, 4.68, 34.97], [4.32, 2.03, 34.7], [4.96, 4.57, 34.68], [3.81, 3.5, 34.69], [8.09, 1.4, 34.46], [7.46, 3.83, 33.95], [-1.09, 2.82, 34.03], [2.08, 6.96, 32.71], [-2.0, 6.62, 52.9], [-1.49, 5.94, 51.63], [0.08, 5.31, 51.62], [5.1, 0.33, 51.08], [1.54, 2.0, 50.72], [4.42, 7.8, 50.81], [0.01, 1.73, 50.79], [8.63, 0.71, 50.58], [-1.48, 6.95, 50.28], [2.56, 0.88, 50.45], [-1.04, 8.47, 50.13], [0.76, 5.07, 49.04], [4.26, 0.2, 48.6], [8.48, 0.37, 47.5], [-4.83, 8.44, 47.48], [0.06, 3.46, 47.09], [4.07, 0.69, 47.09], [-3.02, 6.55, 46.98], [2.54, 0.48, 46.62], [-3.61, 7.98, 46.51], [0.79, 5.9, 46.51], [0.13, 8.43, 46.13], [1.33, 7.36, 46.09], [-4.16, 7.92, 45.0], [1.89, 7.28, 44.58], [-3.82, 7.48, 43.49], [-2.29, 6.98, 43.44], [2.6, 1.99, 43.07], [1.67, 7.79, 43.07], [-0.48, 5.08, 42.96], [0.14, 7.59, 42.6], [-1.06, 6.51, 42.49], [0.86, 0.14, 42.49], [0.2, 2.68, 42.11], [1.4, 1.6, 42.07], [-1.62, 6.45, 40.98], [1.96, 1.53, 40.56], [-1.28, 6.01, 39.47], [0.26, 5.51, 39.42], [5.15, 0.52, 39.05], [1.74, 2.04, 39.05], [4.54, 7.9, 38.94], [0.21, 1.83, 38.57], [8.91, 0.76, 38.47], [-1.55, 7.25, 38.47], [2.73, 1.21, 38.07], [3.94, 0.14, 38.07], [8.39, 0.65, 36.95], [4.42, 0.09, 36.51], [8.27, 0.16, 35.43], [4.8, 7.99, 35.07], [-0.28, 3.33, 35.39], [4.07, 0.42, 34.99], [-3.03, 6.28, 34.68], [2.42, 0.29, 34.76], [-3.61, 7.73, 34.75], [0.5, 5.73, 34.52], [-0.05, 8.16, 33.94], [1.25, 7.1, 34.0], [-0.15, 2.79, 32.82]], "relaxed_positions_A": [[1.66, 0.95, 7.58], [0.0, 1.9, 9.24], [1.65, 0.95, 10.9], [0.0, 1.9, 14.22], [1.65, 0.95, 15.88], [0.0, 1.9, 17.55], [1.65, 0.95, 20.76], [0.0, 1.9, 22.43], [1.65, 0.95, 24.09], [-1.58, 2.82, 27.45], [0.06, 1.87, 29.15], [8.28, 2.82, 30.75], [0.01, 3.8, 7.58], [-1.65, 4.76, 9.24], [0.0, 3.8, 10.9], [-1.65, 4.76, 14.22], [0.0, 3.81, 15.88], [-1.65, 4.76, 17.55], [0.0, 3.81, 20.76], [-1.65, 4.76, 22.43], [0.0, 3.81, 24.09], [-3.24, 5.69, 27.47], [-1.59, 4.73, 29.13], [6.66, 5.68, 30.8], [-1.64, 6.66, 7.58], [-3.3, 7.61, 9.24], [-1.65, 6.66, 10.9], [-3.3, 7.62, 14.22], [-1.65, 6.67, 15.88], [-3.3, 7.62, 17.55], [-1.65, 6.67, 20.76], [-3.3, 7.62, 22.43], [-1.65, 6.67, 24.09], [-4.9, 8.54, 27.49], [-3.25, 7.59, 29.14], [9.95, -0.03, 30.82], [4.96, 0.95, 7.58], [3.3, 1.9, 9.24], [4.95, 0.95, 10.9], [3.3, 1.9, 14.22], [4.95, 0.95, 15.88], [3.3, 1.9, 17.55], [4.95, 0.95, 20.76], [3.3, 1.9, 22.43], [4.95, 0.95, 24.09], [1.7, 2.83, 27.47], [3.35, 1.88, 29.13], [1.72, 2.82, 30.8], [3.31, 3.8, 7.58], [1.65, 4.76, 9.24], [3.3, 3.8, 10.9], [1.65, 4.76, 14.22], [3.3, 3.81, 15.88], [1.65, 4.76, 17.55], [3.3, 3.81, 20.76], [1.65, 4.76, 22.43], [3.3, 3.81, 24.09], [0.07, 5.68, 27.48], [1.71, 4.73, 29.15], [0.05, 5.68, 30.81], [1.66, 6.66, 7.58], [0.0, 7.61, 9.24], [1.65, 6.66, 10.9], [0.0, 7.62, 14.22], [1.65, 6.67, 15.88], [0.0, 7.62, 17.55], [1.65, 6.67, 20.76], [0.0, 7.62, 22.43], [1.65, 6.67, 24.09], [-1.6, 8.54, 27.48], [0.06, 7.58, 29.14], [3.35, -0.03, 30.8], [8.25, 0.95, 7.58], [6.6, 1.9, 9.24], [8.25, 0.95, 10.9], [6.6, 1.9, 14.22], [8.25, 0.95, 15.88], [6.6, 1.9, 17.55], [8.25, 0.95, 20.76], [6.6, 1.9, 22.43], [8.25, 0.95, 24.09], [4.99, 2.83, 27.44], [6.64, 1.88, 29.1], [4.99, 2.83, 30.79], [6.61, 3.8, 7.58], [4.95, 4.76, 9.24], [6.6, 3.8, 10.9], [4.95, 4.76, 14.22], [6.6, 3.81, 15.88], [4.95, 4.76, 17.55], [6.6, 3.81, 20.76], [4.95, 4.76, 22.43], [6.6, 3.81, 24.09], [3.35, 5.69, 27.47], [5.0, 4.72, 29.12], [3.38, 5.66, 30.8], [4.96, 6.66, 7.58], [3.3, 7.61, 9.24], [4.95, 6.66, 10.9], [3.3, 7.62, 14.22], [4.95, 6.67, 15.88], [3.3, 7.62, 17.55], [4.95, 6.67, 20.76], [3.3, 7.62, 22.43], [4.95, 6.67, 24.09], [1.71, 8.53, 27.46], [3.35, 7.58, 29.15], [6.65, -0.01, 30.78], [5.41, 2.37, 52.81], [5.92, 1.68, 51.53], [7.49, 1.05, 51.53], [-2.34, 4.65, 50.98], [4.01, 6.32, 50.62], [1.93, 3.54, 50.72], [2.47, 6.05, 50.7], [1.19, 5.02, 50.48], [5.93, 2.69, 50.19], [5.02, 5.19, 50.35], [6.37, 4.21, 50.04], [8.17, 0.81, 48.94], [6.73, 4.51, 48.5], [1.04, 4.69, 47.41], [2.58, 4.18, 47.38], [2.52, 7.78, 47.0], [6.53, 5.01, 46.99], [4.39, 2.3, 46.89], [5.0, 4.8, 46.52], [3.8, 3.73, 46.42], [8.2, 1.64, 46.42], [-2.36, 4.18, 46.04], [-1.16, 3.1, 45.99], [3.25, 3.67, 44.9], [-0.6, 3.03, 44.48], [3.59, 3.22, 43.39], [5.12, 2.72, 43.34], [5.07, 6.31, 42.97], [-0.82, 3.54, 42.97], [6.93, 0.83, 42.87], [7.55, 3.33, 42.5], [6.35, 2.26, 42.4], [3.32, 4.46, 42.39], [2.66, 6.99, 42.02], [3.86, 5.92, 41.97], [5.79, 2.2, 40.88], [4.43, 5.84, 40.46], [6.13, 1.75, 39.37], [7.67, 1.25, 39.32], [-2.29, 4.84, 38.95], [4.2, 6.35, 38.95], [2.06, 3.64, 38.85], [2.67, 6.15, 38.48], [1.47, 5.07, 38.37], [5.86, 2.99, 38.37], [5.22, 5.54, 38.0], [6.4, 4.45, 37.94], [0.98, 4.98, 36.87], [6.84, 4.39, 36.38], [0.84, 4.44, 35.36], [2.33, 3.88, 34.91], [2.07, 7.66, 35.33], [6.5, 4.64, 34.82], [4.19, 2.03, 34.49], [4.91, 4.5, 34.49], [3.68, 3.51, 34.13], [8.05, 1.39, 34.39], [7.48, 3.81, 33.89], [-1.09, 2.81, 34.04], [2.17, 6.92, 32.81], [-2.01, 6.65, 52.81], [-1.5, 5.97, 51.53], [0.07, 5.34, 51.53], [5.09, 0.36, 50.98], [1.53, 2.03, 50.62], [4.41, 7.83, 50.72], [-0.01, 1.76, 50.7], [8.62, 0.74, 50.48], [-1.49, 6.98, 50.19], [2.55, 0.91, 50.35], [-1.05, 8.5, 50.04], [0.74, 5.1, 48.94], [4.25, 0.22, 48.5], [8.47, 0.4, 47.41], [-4.84, 8.47, 47.38], [0.05, 3.49, 47.0], [4.06, 0.72, 46.99], [-3.04, 6.58, 46.89], [2.52, 0.51, 46.52], [-3.62, 8.01, 46.42], [0.77, 5.93, 46.42], [0.11, 8.46, 46.04], [1.32, 7.39, 45.99], [-4.18, 7.95, 44.9], [1.88, 7.31, 44.48], [-3.84, 7.51, 43.39], [-2.3, 7.01, 43.34], [2.59, 2.02, 42.97], [1.65, 7.82, 42.97], [-0.49, 5.11, 42.87], [0.12, 7.62, 42.5], [-1.08, 6.54, 42.4], [0.84, 0.17, 42.39], [0.18, 2.71, 42.02], [1.39, 1.63, 41.97], [-1.63, 6.48, 40.88], [1.95, 1.56, 40.46], [-1.29, 6.04, 39.37], [0.25, 5.54, 39.32], [5.14, 0.55, 38.95], [1.73, 2.07, 38.95], [4.53, 7.93, 38.85], [0.19, 1.86, 38.48], [8.89, 0.79, 38.37], [-1.56, 7.27, 38.37], [2.72, 1.23, 38.0], [3.93, 0.17, 37.94], [8.36, 0.68, 36.87], [4.38, 0.15, 36.39], [8.21, 0.15, 35.36], [4.73, 7.98, 35.01], [-0.31, 3.32, 35.42], [4.01, 0.47, 34.85], [-3.14, 6.25, 34.54], [2.36, 0.24, 34.67], [-3.69, 7.7, 34.65], [0.43, 5.71, 34.49], [-0.07, 8.14, 33.88], [1.21, 7.08, 34.01], [-0.03, 2.79, 32.91]], "largest_force_eV_per_A": 0.245}, "notes_on_the_results": {"warnings": ["The slab of SiO₂ carries a field, by which its levels are put 0.55 eV higher at the interface than in its middle. The values are less sure for that.", "Alone, the slab of SiO₂ has states deep in its gap, as a face that isn't fully reconstructed does. Its bare levels, the dipole and the work may therefore be far from a real surface's, and so may the line-up where the crystals hardly bond.", "The joined cell has next to no gap in r²SCAN, so the offsets depend on how the states there are filled.", "The joined cell has rearranged, moving an atom of Se in WSe₂ by 1.9 Å, and another search could end elsewhere.", "Alone, the slab of WSe₂ has rearranged, moving an atom of Se by 1.9 Å, much as in the joined cell. Its bare levels are that slab's, and the work is measured against it."]}, "run_times": ["structure search with the learned potential PET-MAD and D3 (228 atoms): 621 s on 16 vCPUs (AMD EPYC).", "r²SCAN+rVV10 potentials and edges of a bulk crystal in our DFT code, 2 runs (6 to 12 atoms): 4 to 6 s each on 16 vCPUs (AMD EPYC).", "HSE06 band edges of a bulk crystal in our DFT code, 2 runs (6 to 12 atoms): 8 to 15 s each on 16 vCPUs (AMD EPYC).", "r²SCAN+rVV10 relaxation of a slab in our DFT code, 3 runs (108 to 228 atoms): 61 to 1,664 s each on 16 vCPUs (AMD EPYC, Intel Xeon).", "r²SCAN+rVV10 single point of a slab in our DFT code (228 atoms): 1,306 s on 60 vCPUs (Intel Xeon).", "r²SCAN+rVV10 single point of a slab in our DFT code, 2 runs (108 to 120 atoms): 72 to 246 s each on 16 vCPUs (AMD EPYC)."]}